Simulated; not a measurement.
{"material": "Pm-3m TmAu(100) on I-42d ZnGeP₂(100)", "family": "metals on semiconductors and insulators", "design": {"substrate": "ZnGeP2", "film": "TmAu", "fit": 1}, "method": "One abrupt interface between two stoichiometric slabs in vacuum, at 0 K, with the film strained to the substrate. Indices are on the axes of each space group's standard setting. Each crystal was relaxed beforehand in r²SCAN+rVV10 in VASP. The learned potential PET-MAD ranked its faces and endings, and with D3 chose the arrangement, and but for magnetic metals and some other magnets set the film's thinning and inner displacements and each slab's far face, which DFT holds as they are. r²SCAN+rVV10 in our DFT code (PAW, 480 eV, dipole correction) relaxed up to 6 Å on each side of the interface, and the same atoms of each slab alone, for up to three pairs of endings. The values are those of the pair with the highest work of separation less the cost of its two cuts, which is the potential's less what the bare slabs gain in DFT. Band edges are those of the unstrained bulk crystals in HSE06, plus any spin–orbit shift from r²SCAN in VASP, lined up by the atoms' potentials in each slab's middle, and followed to the interface along any field there.", "check_against_measurements": {"summary": "The barriers were compared with published measurements on 249 pairs, whatever face was measured and with a pair's two barriers related by its measured gap, and were 0.45 eV off for electrons and 0.53 for holes (root mean square), with the largest misses on wide gaps. Their differences between two substrates under one metal beat predicting none, though for electrons only narrowly without the gaps of over 5 eV, but those between two metals on one substrate didn't: they were 0.44 eV off against 0.38, though 70% of those measured at 0.2 eV or more had the right sign. The works were compared with those of 62 pairs, mostly from liquid drops on ceramics or glass and then raised by 28% (the median by which the solid metals' calculated surface energies exceed their liquids' measured surface tensions), and were 0.76 J/m² too high on average, most of all on nitrides, SiC and diamond, and their differences were worse than predicting none (1.04 against 0.54 J/m²). The dipole is unchecked. Where two metals' barriers were calculated to differ by 0.65 eV or more, the measured difference was typically a third of that, so a ranking of metals is the calculation's, and may not hold in real contacts. The 25 electron barriers that were calculated at 0.6 eV or less, with 1.5 eV or more for holes, were 0.5 eV too low on average. About a fifth of the library was added after this comparison: most of its magnets, ordered alloys and semimetals, every crystal of over 24 atoms, and those with Pr, Nd or a noble gas. Eleven electron barriers with those metals, seven of them Cr's, were then 0.77 eV off, or 0.43 without Cr on BN, which was 2.2 eV too low. Three more were stopped unfinished.", "properties": {"electron barrier": {"bar": "missed, with an error in a change of substrate of 0.63 eV, against a bar of 0.40 and 1.31 for predicting no change", "least_change_taken_as_resolved": "0.65 eV"}, "hole barrier": {"bar": "missed, with an error in a change of substrate of 0.80 eV, against a bar of 0.40 and 1.71 for predicting no change", "least_change_taken_as_resolved": "0.8 eV"}}, "failed": {"a barrier's change between two metals on one substrate": "an error of 0.44 eV, against a bar of 0.40 and 0.38 for predicting no change", "work of separation": "an error in a change of 1.04 J/m², against a bar of 0.45 and 0.54 for predicting no change"}}, "warnings": ["The 4f electrons of Tm are held in the core, as for a trivalent atom, by pslibrary's PAW files with an added f projector that was set by agreement with VASP.", "Nothing tests how far the two crystals would react in time, or whether this interface could be grown. Other faces, endings or oxygen contents can give very different values."], "caution": "Some of these results are doubtful; see the notes after them.", "substrate": {"formula": "ZnGeP2", "space_group": "I-42d", "lattice_lengths_A": [5.432, 5.432, 10.681], "face": "(100)", "cells_in_the_ending": 1, "outer_planes_before_relaxing": "ZnGe, P₄ at 1.4 Å, Zn₂Ge₂ at 2.7 Å (the cut goes through a plane of Zn₂Ge₂, and leaves it partly filled, with ZnGe)", "on_the_relaxed_bare_face": "each element's outermost atom lies at a depth of 0.0 Å for Ge, 1.3 Å for Zn and 1.5 Å for P", "hse06_gap_eV": 1.87, "r2scan_rvv10_gap_without_spin_orbit_coupling_eV": 1.39, "spin_orbit_coupling_included": true, "bare_ionisation_energy_eV": 4.92, "bare_electron_affinity_eV": 3.06}, "film": {"formula": "TmAu", "space_group": "Pm-3m", "lattice_lengths_A": [3.51, 3.51, 3.51], "face": "(100)", "cells_in_the_ending": 1, "outer_planes_before_relaxing": "Tm, Au at 1.8 Å", "on_the_relaxed_bare_face": "each element's outermost atom lies at a depth of 0.0 Å for Tm and 1.4 Å for Au", "note": "The lattice lengths are the unstrained crystal's, and the bare levels the strained film's.", "bare_work_function_eV": 3.41}, "fit": "9 cells of TmAu(100) on 2 of ZnGeP₂(100), with [001] along [001], in 116.0 Å² and 216 atoms; the film is strained by +3.2% and +1.5% in the plane and −2.6% along its normal", "values": {"electron_barrier_eV": 1.02, "hole_barrier_eV": 0.85, "work_of_separation_J_per_m2": 2.81, "shortest_distance_across_A": 2.56, "interface_dipole_eV": -0.66}, "standard_errors": {}, "definitions": {"electron_barrier_eV": "The substrate's conduction edge less the Fermi level.", "hole_barrier_eV": "The Fermi level less the substrate's valence edge.", "work_of_separation_J_per_m2": "The energy to part the interface into two relaxed slabs, with the film still strained.", "shortest_distance_across_A": "The shortest distance between an atom of the substrate and one of the film.", "interface_dipole_eV": "How far joining raises the film's levels against the substrate's, from where a common vacuum level puts them."}, "search": ["the learned potential PET-MAD, with D3's dispersion, relaxed 32 placings of 4 pairs of endings, and has a work of separation of 2.97 J/m² for this one", "ZnGeP₂ ends, before relaxing and in one cell of its face, in ZnGe, P₄ at 1.4 Å, Zn₂Ge₂ at 2.7 Å (the cut goes through a plane of Zn₂Ge₂, and leaves it partly filled, with ZnGe)", "TmAu ends, before relaxing and in one cell of its face, in Tm, Au at 1.8 Å", "the potential has no spin, and was given Y in place of Tm"], "other_endings": ["in the same DFT with ZnGeP₂ ending in P₂, Zn₂Ge₂ at 1.4 Å, P₄ at 2.7 Å (the cut goes through a plane of P₄, and leaves it partly filled, with P₂), which ranks 0.21 J/m² behind: electron barrier 1.14 eV, hole barrier 0.73 eV, dipole −1.47 eV and work of separation 2.49 J/m², with a bare ionisation energy of 5.61 eV for ZnGeP₂ and Au–P nearest across (its joined cell's furthest atom, of P, moved 1.97 Å; less sure, for a rearranged joined cell and the start of a reaction or of mixing)", "in the same DFT with ZnGeP₂ ending in P₂, Zn₂Ge₂ at 1.4 Å, P₄ at 2.7 Å (the cut goes through a plane of P₄, and leaves it partly filled, with P₂) and TmAu ending in Au, Tm at 1.8 Å, which ranks 1.16 J/m² behind: electron barrier 1.18 eV, hole barrier 0.69 eV, dipole −0.37 eV and work of separation 1.58 J/m², with a bare ionisation energy of 5.61 eV for ZnGeP₂, a bare work function of 4.55 eV for TmAu and Au–P nearest across (its joined cell's furthest atom, of P, moved 0.59 Å)"], "bonding": "shortest distance across 2.56 Å (Au–P, the film's atom first); contacts within 1.17 times their covalent radii and 0.7 Å of both atoms' shortest: Au–P 0.9 per nm² at 2.56 Å, Tm–P 18.1 per nm² at 2.66–3.19 Å, Tm–Ge 8.6 per nm² at 2.67–3.47 Å, Au–Zn 0.9 per nm² at 2.70 Å, Au–Ge 1.7 per nm² at 2.76–2.78 Å, Tm–Zn 6.9 per nm² at 2.78–3.61 Å", "structure": {"cell_A": [[0.0, 10.681, 0.0], [-10.864, 0.0, 0.0], [0.0, 0.0, 51.84]], "symbols": "Zn Ge P P P P Zn Zn Ge Ge P P P P Zn Zn Ge Ge P P P P Zn Zn Ge Ge P P P P Zn Zn Ge Ge P P P P Zn Zn Ge Ge P P P P Zn Zn Ge Ge P P P P Zn Zn Ge Ge P P P P Zn Zn Ge Ge P P P P Zn Ge Zn Ge P P P P Zn Zn Ge Ge P P P P Zn Zn Ge Ge P P P P Zn Zn Ge Ge P P P P Zn Zn Ge Ge P P P P Zn Zn Ge Ge P P P P Zn Zn Ge Ge P P P P Zn Zn Ge Ge P P P P Zn Zn Ge Ge P P P P Zn Ge Au Tm Au Tm Au Tm Au Tm Au Tm Au Tm Au Tm Au Tm Au Tm Au Tm Au Tm Au Tm Au Tm Au Tm Au Tm Au Tm Au Tm Au Tm Au Tm Au Tm Au Tm Au Tm Au Tm Au Tm Au Tm Au Tm Au Tm Au Tm Au Tm Au Tm Au Tm Au Tm Au Tm Au Tm Au Tm Au Tm", "substrate_atoms": 144, "positions_from_the_learned_potential_A": [[-5.43, 2.69, 8.18], [-5.88, 7.4, 6.81], [-0.74, 8.71, 8.66], [-3.81, 1.21, 8.36], [-4.57, 7.12, 8.74], [-1.58, 4.24, 8.53], [-2.64, 8.0, 9.94], [-5.26, 0.05, 9.84], [-2.78, 2.67, 9.86], [-5.54, 5.35, 10.0], [-4.1, 4.01, 11.27], [-1.41, 6.64, 11.41], [-1.37, 1.31, 11.2], [-4.02, 9.37, 11.32], [-5.46, 2.64, 12.62], [-2.78, 5.29, 12.69], [-5.42, 8.02, 12.65], [-2.68, 0.02, 12.64], [-1.36, 9.35, 13.99], [-4.05, 1.34, 14.01], [-4.1, 6.68, 14.01], [-1.36, 4.01, 14.04], [-2.72, 8.01, 15.37], [-5.43, 0.0, 15.37], [-2.72, 2.67, 15.37], [-5.43, 5.34, 15.37], [-4.07, 4.01, 16.71], [-1.34, 6.68, 16.73], [-1.38, 1.34, 16.73], [-4.07, 9.35, 16.75], [-5.43, 2.67, 18.09], [-2.72, 5.34, 18.09], [-5.43, 8.01, 18.09], [-2.72, 0.0, 18.09], [-1.36, 9.35, 19.42], [-4.05, 1.34, 19.44], [-4.1, 6.68, 19.44], [-1.36, 4.01, 19.47], [-2.72, 8.01, 20.8], [-5.43, 0.0, 20.8], [-2.72, 2.67, 20.8], [-5.43, 5.34, 20.8], [-4.07, 4.01, 22.14], [-1.34, 6.68, 22.16], [-1.38, 1.34, 22.16], [-4.07, 9.35, 22.18], [-5.43, 2.67, 23.52], [-2.72, 5.34, 23.52], [-5.43, 8.01, 23.52], [-2.72, 0.0, 23.52], [-1.36, 9.35, 24.85], [-4.05, 1.34, 24.88], [-4.1, 6.68, 24.88], [-1.36, 4.01, 24.9], [-2.69, 8.01, 26.26], [-5.43, 0.02, 26.22], [-2.74, 2.69, 26.23], [-5.43, 5.31, 26.25], [-4.11, 3.95, 27.64], [-1.24, 6.71, 27.63], [-1.5, 1.33, 27.59], [-4.02, 9.45, 27.59], [-5.46, 2.59, 29.11], [-2.63, 5.33, 28.86], [-5.45, 8.08, 28.74], [-2.73, 0.03, 29.14], [-1.47, 9.35, 32.39], [-4.16, 1.26, 30.7], [-4.05, 6.85, 30.09], [-1.38, 3.82, 30.3], [-4.89, 9.56, 31.35], [-5.26, 5.43, 31.43], [-0.0, 2.69, 8.18], [-0.45, 7.4, 6.81], [-6.17, 8.71, 8.66], [-9.24, 1.21, 8.36], [-10.0, 7.12, 8.74], [-7.01, 4.24, 8.53], [-8.07, 8.0, 9.94], [-10.7, 0.05, 9.84], [-8.22, 2.67, 9.86], [-0.11, 5.35, 10.0], [-9.53, 4.01, 11.27], [-6.84, 6.64, 11.41], [-6.8, 1.31, 11.2], [-9.45, 9.37, 11.32], [-0.02, 2.64, 12.62], [-8.21, 5.29, 12.69], [-10.86, 8.02, 12.65], [-8.11, 0.02, 12.64], [-6.79, 9.35, 13.99], [-9.48, 1.34, 14.01], [-9.53, 6.68, 14.01], [-6.79, 4.01, 14.04], [-8.15, 8.01, 15.37], [0.0, 0.0, 15.37], [-8.15, 2.67, 15.37], [0.0, 5.34, 15.37], [-9.51, 4.01, 16.71], [-6.77, 6.68, 16.73], [-6.81, 1.34, 16.73], [-9.51, 9.35, 16.75], [0.0, 2.67, 18.09], [-8.15, 5.34, 18.09], [0.0, 8.01, 18.09], [-8.15, 0.0, 18.09], [-6.79, 9.35, 19.42], [-9.48, 1.34, 19.44], [-9.53, 6.68, 19.44], [-6.79, 4.01, 19.47], [-8.15, 8.01, 20.8], [0.0, 0.0, 20.8], [-8.15, 2.67, 20.8], [0.0, 5.34, 20.8], [-9.51, 4.01, 22.14], [-6.77, 6.68, 22.16], [-6.81, 1.34, 22.16], [-9.51, 9.35, 22.18], [0.0, 2.67, 23.52], [-8.15, 5.34, 23.52], [0.0, 8.01, 23.52], [-8.15, 0.0, 23.52], [-6.79, 9.35, 24.85], [-9.48, 1.34, 24.88], [-9.53, 6.68, 24.88], [-6.79, 4.01, 24.9], [-8.11, 7.96, 26.17], [-0.04, 0.01, 26.25], [-8.13, 2.67, 26.23], [-10.86, 5.35, 26.24], [-9.47, 4.02, 27.59], [-6.82, 6.61, 27.58], [-6.82, 1.34, 27.62], [-9.51, 9.23, 27.48], [-0.01, 2.61, 28.8], [-8.09, 5.29, 29.07], [-10.76, 8.03, 29.06], [-8.28, 10.64, 28.78], [-6.96, 9.26, 30.13], [-9.66, 1.09, 30.32], [-9.52, 6.6, 30.6], [-6.9, 3.81, 30.56], [-0.7, 9.96, 30.25], [-0.96, 5.82, 31.38], [-1.15, 6.0, 45.03], [-2.95, 4.22, 43.5], [-1.14, 6.01, 41.67], [-2.95, 4.22, 39.92], [-1.14, 6.0, 38.22], [-2.89, 4.28, 36.36], [-1.31, 5.36, 34.17], [-3.03, 3.58, 32.46], [-1.15, 9.56, 45.03], [-2.95, 7.78, 43.5], [-1.14, 9.57, 41.67], [-2.95, 7.78, 39.92], [-1.14, 9.56, 38.22], [-3.0, 7.82, 36.36], [-1.12, 9.57, 34.97], [-3.25, 7.32, 32.72], [-1.15, 2.44, 45.03], [-2.95, 0.66, 43.5], [-1.14, 2.45, 41.67], [-2.95, 0.66, 39.92], [-1.14, 2.44, 38.22], [-2.94, 0.71, 36.57], [-1.31, 2.3, 34.62], [-3.39, 0.35, 33.26], [-8.39, 6.0, 45.03], [-10.2, 4.22, 43.5], [-8.38, 6.01, 41.67], [-10.19, 4.22, 39.92], [-8.38, 6.0, 38.22], [-10.13, 4.14, 36.0], [-8.34, 6.12, 34.74], [-9.64, 3.82, 31.53], [-8.39, 9.56, 45.03], [-10.2, 7.78, 43.5], [-8.38, 9.57, 41.67], [-10.19, 7.78, 39.92], [-8.38, 9.56, 38.22], [-10.19, 7.74, 36.52], [-8.44, 9.51, 34.33], [-10.46, 7.5, 33.14], [-8.39, 2.44, 45.03], [-10.2, 0.66, 43.5], [-8.38, 2.45, 41.67], [-10.19, 0.66, 39.92], [-8.38, 2.44, 38.22], [-10.12, 0.65, 36.44], [-8.51, 2.18, 34.33], [-10.44, 0.54, 32.92], [-4.77, 6.0, 45.03], [-6.58, 4.22, 43.5], [-4.76, 6.01, 41.67], [-6.57, 4.22, 39.92], [-4.76, 6.0, 38.22], [-6.59, 4.19, 36.6], [-4.83, 6.0, 34.92], [-6.64, 4.13, 33.37], [-4.77, 9.56, 45.03], [-6.58, 7.78, 43.5], [-4.76, 9.57, 41.67], [-6.57, 7.78, 39.92], [-4.76, 9.56, 38.22], [-6.6, 7.84, 36.34], [-5.37, 9.17, 34.06], [-7.16, 7.62, 32.33], [-4.77, 2.44, 45.03], [-6.58, 0.66, 43.5], [-4.76, 2.45, 41.67], [-6.57, 0.66, 39.92], [-4.76, 2.44, 38.22], [-6.55, 0.63, 36.0], [-4.65, 2.53, 34.83], [-6.95, 1.03, 31.73]], "relaxed_positions_A": [[-5.43, 2.69, 8.18], [-5.88, 7.4, 6.81], [-0.74, 8.71, 8.66], [-3.81, 1.21, 8.36], [-4.57, 7.12, 8.74], [-1.58, 4.24, 8.53], [-2.64, 8.0, 9.94], [-5.26, 0.05, 9.84], [-2.78, 2.67, 9.86], [-5.54, 5.35, 10.0], [-4.1, 4.01, 11.27], [-1.41, 6.64, 11.41], [-1.37, 1.31, 11.2], [-4.02, 9.37, 11.32], [-5.46, 2.64, 12.62], [-2.78, 5.29, 12.69], [-5.42, 8.02, 12.65], [-2.68, 0.02, 12.64], [-1.36, 9.35, 13.99], [-4.05, 1.34, 14.01], [-4.1, 6.68, 14.01], [-1.36, 4.01, 14.04], [-2.72, 8.01, 15.37], [-5.43, 0.0, 15.37], [-2.72, 2.67, 15.37], [-5.43, 5.34, 15.37], [-4.07, 4.01, 16.71], [-1.34, 6.68, 16.73], [-1.38, 1.34, 16.73], [-4.07, 9.35, 16.75], [-5.43, 2.67, 18.09], [-2.72, 5.34, 18.09], [-5.43, 8.01, 18.09], [-2.72, 0.0, 18.09], [-1.36, 9.35, 19.42], [-4.05, 1.34, 19.44], [-4.1, 6.68, 19.44], [-1.36, 4.01, 19.47], [-2.72, 8.01, 20.8], [-5.43, 0.0, 20.8], [-2.72, 2.67, 20.8], [-5.43, 5.34, 20.8], [-4.07, 4.01, 22.14], [-1.34, 6.68, 22.16], [-1.38, 1.34, 22.16], [-4.07, 9.35, 22.18], [-5.43, 2.67, 23.52], [-2.72, 5.34, 23.52], [-5.43, 8.01, 23.52], [-2.72, 0.0, 23.52], [-1.36, 9.35, 24.85], [-4.05, 1.34, 24.88], [-4.1, 6.68, 24.88], [-1.36, 4.01, 24.9], [-2.65, 7.97, 26.27], [-5.42, 0.0, 26.21], [-2.73, 2.69, 26.22], [-5.39, 5.29, 26.25], [-4.06, 3.95, 27.65], [-1.22, 6.69, 27.68], [-1.47, 1.33, 27.56], [-3.98, 9.44, 27.54], [-5.44, 2.51, 29.03], [-2.55, 5.27, 28.96], [-5.34, 8.08, 28.77], [-2.65, -0.03, 29.06], [-1.57, 9.31, 32.33], [-4.18, 1.09, 30.57], [-3.97, 6.8, 30.15], [-1.42, 3.83, 30.46], [-4.94, 9.56, 31.36], [-5.52, 5.66, 31.39], [-0.0, 2.69, 8.18], [-0.45, 7.4, 6.81], [-6.17, 8.71, 8.66], [-9.24, 1.21, 8.36], [-10.0, 7.12, 8.74], [-7.01, 4.24, 8.53], [-8.07, 8.0, 9.94], [-10.7, 0.05, 9.84], [-8.22, 2.67, 9.86], [-0.11, 5.35, 10.0], [-9.53, 4.01, 11.27], [-6.84, 6.64, 11.41], [-6.8, 1.31, 11.2], [-9.45, 9.37, 11.32], [-0.02, 2.64, 12.62], [-8.21, 5.29, 12.69], [-10.86, 8.02, 12.65], [-8.11, 0.02, 12.64], [-6.79, 9.35, 13.99], [-9.48, 1.34, 14.01], [-9.53, 6.68, 14.01], [-6.79, 4.01, 14.04], [-8.15, 8.01, 15.37], [0.0, 0.0, 15.37], [-8.15, 2.67, 15.37], [0.0, 5.34, 15.37], [-9.51, 4.01, 16.71], [-6.77, 6.68, 16.73], [-6.81, 1.34, 16.73], [-9.51, 9.35, 16.75], [0.0, 2.67, 18.09], [-8.15, 5.34, 18.09], [0.0, 8.01, 18.09], [-8.15, 0.0, 18.09], [-6.79, 9.35, 19.42], [-9.48, 1.34, 19.44], [-9.53, 6.68, 19.44], [-6.79, 4.01, 19.47], [-8.15, 8.01, 20.8], [0.0, 0.0, 20.8], [-8.15, 2.67, 20.8], [0.0, 5.34, 20.8], [-9.51, 4.01, 22.14], [-6.77, 6.68, 22.16], [-6.81, 1.34, 22.16], [-9.51, 9.35, 22.18], [0.0, 2.67, 23.52], [-8.15, 5.34, 23.52], [0.0, 8.01, 23.52], [-8.15, 0.0, 23.52], [-6.79, 9.35, 24.85], [-9.48, 1.34, 24.88], [-9.53, 6.68, 24.88], [-6.79, 4.01, 24.9], [-8.08, 7.95, 26.19], [-0.01, -0.02, 26.24], [-8.15, 2.68, 26.24], [-10.85, 5.34, 26.27], [-9.47, 4.01, 27.65], [-6.72, 6.64, 27.58], [-6.83, 1.31, 27.58], [-9.51, 9.2, 27.49], [-0.07, 2.58, 28.87], [-7.94, 5.27, 29.02], [-10.65, 7.92, 29.12], [-8.26, 10.62, 28.77], [-6.93, 9.25, 30.11], [-9.68, 1.05, 30.29], [-9.25, 6.58, 30.5], [-6.88, 3.66, 30.55], [-0.65, 9.88, 30.23], [-1.25, 4.88, 32.75], [-1.38, 6.24, 44.72], [-3.19, 4.45, 43.19], [-1.37, 6.24, 41.35], [-3.18, 4.46, 39.61], [-1.37, 6.24, 37.9], [-3.22, 4.47, 36.03], [-1.46, 6.49, 34.98], [-3.65, 3.48, 31.88], [-1.38, 9.8, 44.72], [-3.19, 8.01, 43.19], [-1.37, 9.8, 41.35], [-3.18, 8.02, 39.61], [-1.37, 9.8, 37.9], [-3.39, 8.17, 36.17], [-1.24, 9.73, 34.84], [-3.32, 7.28, 32.8], [-1.38, 2.68, 44.72], [-3.19, 0.89, 43.19], [-1.37, 2.68, 41.35], [-3.18, 0.9, 39.61], [-1.37, 2.68, 37.9], [-3.07, 0.99, 36.31], [-1.68, 2.54, 34.2], [-3.44, 0.42, 33.13], [-8.62, 6.24, 44.72], [-10.43, 4.45, 43.19], [-8.62, 6.24, 41.35], [-10.42, 4.46, 39.61], [-8.61, 6.24, 37.9], [-10.34, 4.27, 35.33], [-8.49, 6.31, 34.58], [-9.69, 3.96, 31.26], [-8.62, 9.8, 44.72], [-10.43, 8.01, 43.19], [-8.62, 9.8, 41.35], [-10.42, 8.02, 39.61], [-8.61, 9.8, 37.9], [-10.32, 8.01, 36.24], [-8.57, 9.7, 34.06], [-10.57, 7.38, 32.72], [-8.62, 2.68, 44.72], [-10.43, 0.89, 43.19], [-8.62, 2.68, 41.35], [-10.42, 0.9, 39.61], [-8.61, 2.68, 37.9], [-10.33, 0.91, 36.23], [-8.59, 2.21, 34.17], [-10.6, 0.65, 32.83], [-5.0, 6.24, 44.72], [-6.81, 4.45, 43.19], [-4.99, 6.24, 41.35], [-6.8, 4.46, 39.61], [-4.99, 6.24, 37.9], [-6.84, 4.36, 36.35], [-5.22, 6.26, 34.75], [-6.86, 4.27, 33.23], [-5.0, 9.8, 44.72], [-6.81, 8.01, 43.19], [-4.99, 9.8, 41.35], [-6.8, 8.02, 39.61], [-4.99, 9.8, 37.9], [-6.88, 8.05, 36.19], [-5.4, 9.25, 34.0], [-7.29, 7.77, 32.32], [-5.0, 2.68, 44.72], [-6.81, 0.89, 43.19], [-4.99, 2.68, 41.35], [-6.8, 0.9, 39.61], [-4.99, 2.68, 37.9], [-6.65, 0.74, 35.79], [-4.87, 2.62, 34.5], [-7.09, 1.0, 31.86]], "largest_force_eV_per_A": 0.049}, "notes_on_the_results": {"known_limit": "Against measurements of liquid metals on crystals with a gap, this method's works of separation did worse than predicting no change. They are those of ideal, clean faces, and can be many times the measured ones, above all on diamond, SiC and nitrides. Where our DFT code holds a lanthanide's 4f shell in the core, it uses pslibrary's PAW files with an added f projector. That projector was set by agreement with VASP, so a repeat in VASP isn't wholly independent. Our DFT code often warns that a k-mesh, which is shifted off Γ, lacks the crystal's symmetry. For 107 bulk crystals with that warning, the HSE06 gaps were within 0.1 eV of VASP's. Its effect on the slabs is untested. ", "warnings": ["ZnGeP₂'s bare levels, and so the dipole, are those of its partly filled plane, and may be far from a real surface's. So may the line-up, where the crystals hardly bond.", "The joined cell has rearranged, moving an atom of P in ZnGeP₂ by 2.1 Å and an atom of Tm in TmAu by 1.8 Å, and another search could end elsewhere.", "The crystals have begun to react or mix, and the values include that. These atoms have lost at least half of their shortest bonds to their own crystal, and are bonded to the other: 1 P of ZnGeP₂ (from Ge to Au) and 1 Ge of ZnGeP₂ (from P to Au)."]}, "run_times": ["structure search with the learned potential PET-MAD and D3 (216 atoms): 908 s on 16 vCPUs (AMD EPYC).", "r²SCAN+rVV10 potentials and edges of a bulk crystal in our DFT code (8 atoms): 5 s on 16 vCPUs (AMD EPYC).", "HSE06 band edges of a bulk crystal in our DFT code (8 atoms): 21 s on 16 vCPUs (AMD EPYC).", "r²SCAN+rVV10 relaxation of a slab in our DFT code, 7 runs (72 to 216 atoms): 79 to 2,297 s each on 16 vCPUs (AMD EPYC, Intel Xeon).", "r²SCAN+rVV10 single point of a slab in our DFT code, 5 runs (144 to 216 atoms): 115 to 1,139 s each on 60 vCPUs (AMD EPYC, Intel Xeon).", "r²SCAN+rVV10 single point of a slab in our DFT code, 2 runs (72 atoms): 59 to 100 s each on 16 vCPUs (AMD EPYC)."]}